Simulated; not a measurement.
{"formula": "La6ScGe2S14", "space_group": "P3", "property": "Bader charges", "method": {"name": "r²SCAN, with Bader's analysis of the density", "program": "our DFT code", "known_error": "In our tests on over 100 crystals, our DFT code's and VASP's mean charges of an element differed by 0.01 e in the median, and by about 0.3 e at most, in perchlorates, where our DFT code's match a calculation with all the electrons."}, "notes": ["Sites are numbered by element in the order of the structure's list, and are given only where an element's atoms differ by 0.05 e or more.", "A Bader charge is not an oxidation state: in a salt it's usually smaller, and in an alloy it also counts how the atoms share the space.", "Our own script averages the atoms' charges, and gives any maximum of the density on a bond between two like atoms of a non-metal or metalloid to those atoms.", "Electrons between the atoms, as in an electride, count as an atom's unless the density has a maximum there."], "caution": "The crystal's structure or ground state is in some doubt; see the notes after the results.", "values": {"mean_charges_e": {"La": 1.94, "Sc": 1.8, "Ge": 1.35, "S": -1.15}, "charges_of_unlike_sites_e": {"Ge1": 1.27, "Ge2": 1.43, "S1": -1.07, "S2": -1.06, "S3": -1.29, "S4": -1.05, "S5": -1.3, "S6": -1.03}, "mean_basin_volumes_Å3": {"La": 21.0, "Sc": 10.1, "Ge": 12.7, "S": 27.9}}, "structure": {"cell": {"a": 10.384, "c": 5.908}, "sites": [["La", "3d", 0.131, 0.3652, 0], ["La", "3d", 0.3607, 0.2328, 0.483], ["Sc", "1a", 0, 0, 0.765], ["Ge", "1b", "1/3", "2/3", 0.4218], ["Ge", "1c", "2/3", "1/3", 0.9008], ["S", "1b", "1/3", "2/3", 0.7998], ["S", "1c", "2/3", "1/3", 0.2718], ["S", "3d", 0.0865, 0.2415, 0.5266], ["S", "3d", 0.1042, 0.5869, 0.2677], ["S", "3d", 0.2412, 0.1558, 0.9968], ["S", "3d", 0.5214, 0.1085, 0.7545]], "relaxed_in": "r²SCAN", "starting_structure": "a guess, made by putting other elements into another crystal's structure, and relaxing or resizing it with learned potentials"}, "ground_state": {"method": "r²SCAN", "program": "our DFT code", "energy_above_hull_meV_per_atom": 21, "magnetic_order": "none"}, "notes_on_the_results": {"notes": ["The remaining notes are on the crystal's structure and ground state.", "The ground state's Fermi level lies about 0.2 eV above a gap of about 2.1 eV, with 1 electron between them for every 23 atoms. A functional without exact exchange, or a high symmetry, can spread out a carrier that the real crystal traps."]}, "run_times": {"this_property": ["Our DFT code, r²SCAN single point with Bader charges (23 atoms, 225 k-points): 43 s on 16 vCPUs (AMD EPYC)."]}}